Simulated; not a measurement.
{"material": "P4₁2₁2 Ti₅Si₄(100) on I4₁/amd LuVO₄(100)", "family": "metals on semiconductors and insulators", "design": {"substrate": "LuVO4", "film": "Ti5Si4", "fit": 1}, "method": "One abrupt interface between two stoichiometric slabs in vacuum, at 0 K, with the film strained to the substrate. Indices are on the axes of each space group's standard setting. Each crystal was relaxed beforehand in r²SCAN+rVV10 in VASP. The learned potential PET-MAD ranked its faces and endings, and with D3 chose the arrangement, and but for magnetic metals and some other magnets set the film's thinning and inner displacements and each slab's far face, which DFT holds as they are. r²SCAN+rVV10 in our DFT code (PAW, 480 eV, dipole correction) relaxed up to 6 Å on each side of the interface, and the same atoms of each slab alone, for up to three pairs of endings. The values are those of the pair with the highest work of separation less the cost of its two cuts, which is the potential's less what the bare slabs gain in DFT. Band edges are those of the unstrained bulk crystals in HSE06, plus any spin–orbit shift from r²SCAN in VASP, lined up by the atoms' potentials in each slab's middle, and followed to the interface along any field there.", "check_against_measurements": {"summary": "The barriers were compared with published measurements on 249 pairs, whatever face was measured and with a pair's two barriers related by its measured gap, and were 0.45 eV off for electrons and 0.53 for holes (root mean square), with the largest misses on wide gaps. Their differences between two substrates under one metal beat predicting none, though for electrons only narrowly without the gaps of over 5 eV, but those between two metals on one substrate didn't: they were 0.44 eV off against 0.38, though 70% of those measured at 0.2 eV or more had the right sign. The works were compared with those of 62 pairs, mostly from liquid drops on ceramics or glass and then raised by 28% (the median by which the solid metals' calculated surface energies exceed their liquids' measured surface tensions), and were 0.76 J/m² too high on average, most of all on nitrides, SiC and diamond, and their differences were worse than predicting none (1.04 against 0.54 J/m²). The dipole is unchecked. Where two metals' barriers were calculated to differ by 0.65 eV or more, the measured difference was typically a third of that, so a ranking of metals is the calculation's, and may not hold in real contacts. The 25 electron barriers that were calculated at 0.6 eV or less, with 1.5 eV or more for holes, were 0.5 eV too low on average. About a fifth of the library was added after this comparison: most of its magnets, ordered alloys and semimetals, every crystal of over 24 atoms, and those with Pr, Nd or a noble gas. Eleven electron barriers with those metals, seven of them Cr's, were then 0.77 eV off, or 0.43 without Cr on BN, which was 2.2 eV too low. Three more were stopped unfinished.", "properties": {"electron barrier": {"bar": "missed, with an error in a change of substrate of 0.63 eV, against a bar of 0.40 and 1.31 for predicting no change", "least_change_taken_as_resolved": "0.65 eV"}, "hole barrier": {"bar": "missed, with an error in a change of substrate of 0.80 eV, against a bar of 0.40 and 1.71 for predicting no change", "least_change_taken_as_resolved": "0.8 eV"}}, "failed": {"a barrier's change between two metals on one substrate": "an error of 0.44 eV, against a bar of 0.40 and 0.38 for predicting no change", "work of separation": "an error in a change of 1.04 J/m², against a bar of 0.45 and 0.54 for predicting no change"}}, "known_limit": "Against measurements of liquid metals on crystals with a gap, this method's works of separation did worse than predicting no change. They are those of ideal, clean faces, and can be many times the measured ones, above all on diamond, SiC and nitrides. Where our DFT code holds a lanthanide's 4f shell in the core, it uses pslibrary's PAW files with an added f projector. That projector was set by agreement with VASP, so a repeat in VASP isn't wholly independent.", "warnings": ["The 4f electrons of Lu are held in the core, as for a trivalent atom, by pslibrary's PAW files with an added f projector that was set by agreement with VASP.", "Only those faces of Ti₅Si₄ that have small cells were tried, so it may have one of lower energy.", "Nothing tests how far the two crystals would react in time, or whether this interface could be grown. Other faces, endings or oxygen contents can give very different values."], "caution": "Some of these results are doubtful; see the notes after them.", "substrate": {"formula": "LuVO4", "space_group": "I4_1/amd", "lattice_lengths_A": [6.945, 6.945, 6.195], "face": "(100)", "cells_in_the_ending": 1, "outer_planes_before_relaxing": "O₂, Lu₂V₂O₄ at 1.3 Å, O₂ at 2.6 Å", "on_the_relaxed_bare_face": "each element's outermost atom lies at a depth of 0.0 Å for O, 1.2 Å for V and 1.3 Å for Lu", "hse06_gap_eV": 4.42, "r2scan_rvv10_gap_without_spin_orbit_coupling_eV": 3.26, "spin_orbit_coupling_included": true, "bare_ionisation_energy_eV": 8.71, "bare_electron_affinity_eV": 4.29}, "film": {"formula": "Ti5Si4", "space_group": "P4_12_12", "lattice_lengths_A": [6.679, 6.679, 12.144], "face": "(100)", "cells_in_the_ending": 1, "outer_planes_before_relaxing": "Ti₃Si, Si₂ at 0.4 Å, TiSi₂ at 1.1 Å, Ti₂Si at 1.4 Å", "on_the_relaxed_bare_face": "each element's outermost atom lies at a depth of 0.0 Å for Ti and 0.1 Å for Si", "note": "The lattice lengths are the unstrained crystal's, and the bare levels the strained film's.", "bare_work_function_eV": 3.83}, "fit": "1 cell of Ti₅Si₄(100) on 2 of LuVO₄(100), with [010] along [010], in 86.0 Å² and 216 atoms; the film is strained by +4.0% and +2.0% in the plane and −1.6% along its normal", "values": {"electron_barrier_eV": 0.5, "hole_barrier_eV": 3.92, "work_of_separation_J_per_m2": 1.7, "shortest_distance_across_A": 1.72, "interface_dipole_eV": -0.96}, "standard_errors": {"work_of_separation_J_per_m2": 0.04, "electron_barrier_eV": 0.2, "hole_barrier_eV": 0.2, "interface_dipole_eV": 0.21, "shortest_distance_across_A": 0.07}, "definitions": {"electron_barrier_eV": "The substrate's conduction edge less the Fermi level.", "hole_barrier_eV": "The Fermi level less the substrate's valence edge.", "work_of_separation_J_per_m2": "The energy to part the interface into two relaxed slabs, with the film still strained.", "shortest_distance_across_A": "The shortest distance between an atom of the substrate and one of the film.", "interface_dipole_eV": "How far joining raises the film's levels against the substrate's, from where a common vacuum level puts them.", "standard_errors": "Rough allowances for tied endings, a field in a slab, charge in r²SCAN's bands or a semimetal's gap on the k-mesh. They aren't statistical, and leave out the method's own error."}, "search": ["the learned potential PET-MAD, with D3's dispersion, relaxed 30 placings of 3 pairs of endings, and has a work of separation of 1.79 J/m² for this one", "LuVO₄ ends, before relaxing and in one cell of its face, in O₂, Lu₂V₂O₄ at 1.3 Å, O₂ at 2.6 Å", "Ti₅Si₄ ends, before relaxing and in one cell of its face, in Ti₃Si, Si₂ at 0.4 Å, TiSi₂ at 1.1 Å, Ti₂Si at 1.4 Å", "Ti₅Si₄ is chiral, and the search may have laid it in either hand"], "other_endings": ["in the same DFT with Ti₅Si₄ ending in Ti₂Si, Ti₂Si at 0.4 Å, Ti₃Si at 1.3 Å, Si₂ at 1.7 Å, which ranks 0.09 J/m² behind: electron barrier 0.42 eV, hole barrier 4.00 eV, dipole −0.81 eV and work of separation 1.62 J/m², with a bare work function of 3.90 eV for Ti₅Si₄ and Ti–O nearest across (its joined cell's furthest atom, of O, moved 0.75 Å; less sure, for charge in r²SCAN's own bands)", "in the same DFT with Ti₅Si₄ ending in Si, Ti₂ at 0.3 Å, Ti₃Si at 1.3 Å, Si₂ at 1.7 Å (the cut goes through a plane of Ti₄Si, and leaves it partly filled, with Ti₂), which ranks 0.18 J/m² behind: electron barrier 0.52 eV, hole barrier 3.90 eV, dipole −0.56 eV and work of separation 1.39 J/m², with a bare work function of 4.25 eV for Ti₅Si₄ and Ti–O nearest across (its joined cell's furthest atom, of O, moved 0.75 Å; less sure, for charge in r²SCAN's own bands)", "another pair of endings ties with the first, in this ranking or in the potential's alone, so its values could have come first"], "bonding": "shortest distance across 1.72 Å (Si–O, the film's atom first); contacts within 1.17 times their covalent radii and 0.7 Å of both atoms' shortest: Si–O 1.2 per nm² at 1.72 Å, Ti–O 12.8 per nm² at 1.97–2.24 Å, Ti–V 3.5 per nm² at 2.66–2.76 Å, Si–V 2.3 per nm² at 2.84–2.99 Å, Si–Lu 3.5 per nm² at 3.37–3.43 Å", "structure": {"cell_A": [[0.0, 6.945, 0.0], [-12.39, 0.0, 0.0], [0.0, 0.0, 48.0]], "symbols": "O O Lu Lu V V O O O O O O O O Lu Lu V V O O O O O O O O Lu Lu V V O O O O O O O O Lu Lu V V O O O O O O O O Lu Lu V V O O O O O O O O Lu Lu V V O O O O O O O O Lu Lu V V O O O O O O O O Lu Lu V V O O O O O O O O Lu Lu V V O O O O O O O O Lu Lu V V O O O O O O O O Lu Lu V V O O O O O O O O Lu Lu V V O O O O O O Si Ti Ti Ti Ti Si Si Ti Ti Ti Si Si Si Si Ti Ti Ti Si Si Ti Ti Ti Ti Si Si Ti Ti Ti Si Si Si Si Ti Ti Ti Si Si Ti Ti Ti Ti Si Si Ti Ti Ti Si Si Si Si Ti Ti Ti Si Si Ti Ti Ti Ti Si Si Ti Ti Ti Si Si Si Si Ti Ti Ti Si", "substrate_atoms": 144, "positions_from_the_learned_potential_A": [[-1.19, 3.47, 7.37], [-0.35, 0.0, 7.36], [-4.67, 6.94, 8.7], [-3.07, 3.47, 8.7], [-6.22, 3.47, 8.54], [-1.52, 6.94, 8.54], [-5.07, 2.18, 8.49], [-2.67, 1.29, 8.5], [-5.07, 4.76, 8.49], [-2.66, 5.65, 8.49], [-0.48, 6.94, 9.93], [-1.06, 3.47, 9.93], [-4.2, 6.94, 10.82], [-3.54, 3.47, 10.82], [-1.52, 3.47, 12.1], [-6.21, 0.0, 12.1], [-3.11, 6.94, 12.13], [-4.63, 3.47, 12.13], [-2.02, 5.64, 12.14], [-5.72, 4.78, 12.13], [-2.02, 1.3, 12.13], [-5.72, 2.17, 12.13], [-3.55, 3.47, 13.44], [-4.19, 0.0, 13.44], [-1.1, 3.47, 14.29], [-0.45, 6.95, 14.29], [-4.65, 0.0, 15.6], [-3.1, 3.47, 15.6], [-6.19, 3.47, 15.6], [-1.55, 0.0, 15.6], [-5.1, 2.16, 15.6], [-2.64, 1.31, 15.6], [-5.1, 4.78, 15.6], [-2.64, 5.64, 15.6], [-0.45, 0.0, 16.91], [-1.1, 3.47, 16.91], [-4.19, 0.0, 17.77], [-3.55, 3.47, 17.77], [-1.55, 3.47, 19.08], [-6.19, 0.0, 19.08], [-3.1, 0.0, 19.08], [-4.65, 3.47, 19.08], [-2.0, 5.64, 19.08], [-5.74, 4.78, 19.08], [-2.0, 1.31, 19.08], [-5.74, 2.16, 19.08], [-3.55, 3.47, 20.39], [-4.19, 0.0, 20.39], [-1.1, 3.47, 21.24], [-0.45, 6.95, 21.24], [-4.66, 6.94, 22.51], [-3.13, 3.48, 22.59], [-6.22, 3.45, 22.55], [-1.56, 6.94, 22.53], [-5.1, 2.16, 22.56], [-2.6, 1.32, 22.59], [-5.13, 4.76, 22.61], [-2.67, 5.65, 22.53], [-0.46, 6.85, 23.86], [-1.12, 3.61, 23.88], [-4.21, 0.1, 24.72], [-3.5, 3.39, 24.89], [-1.54, 3.47, 26.02], [-6.25, 6.93, 25.94], [-3.18, 0.09, 26.06], [-4.65, 3.64, 26.18], [-2.45, 5.49, 26.4], [-5.83, 4.78, 25.64], [-1.91, 1.25, 26.08], [-5.76, 2.22, 26.54], [-3.32, 3.14, 27.6], [-4.45, 0.11, 27.33], [-7.38, 3.47, 7.37], [-6.55, 0.0, 7.36], [-10.86, 6.94, 8.7], [-9.26, 3.47, 8.7], [-0.02, 3.47, 8.54], [-7.71, 6.94, 8.54], [-11.27, 2.18, 8.49], [-8.86, 1.29, 8.5], [-11.26, 4.76, 8.49], [-8.86, 5.65, 8.49], [-6.68, 6.94, 9.93], [-7.25, 3.47, 9.93], [-10.39, 6.94, 10.82], [-9.73, 3.47, 10.82], [-7.72, 3.47, 12.1], [-0.02, 0.0, 12.1], [-9.3, 6.94, 12.13], [-10.83, 3.47, 12.13], [-8.22, 5.64, 12.14], [-11.92, 4.78, 12.13], [-8.21, 1.3, 12.13], [-11.91, 2.17, 12.13], [-9.75, 3.47, 13.44], [-10.39, 0.0, 13.44], [-7.29, 3.47, 14.29], [-6.65, 6.95, 14.29], [-10.84, 0.0, 15.6], [-9.29, 3.47, 15.6], [0.0, 3.47, 15.6], [-7.74, 0.0, 15.6], [-11.29, 2.16, 15.6], [-8.84, 1.31, 15.6], [-11.29, 4.78, 15.6], [-8.84, 5.64, 15.6], [-6.65, 0.0, 16.91], [-7.29, 3.47, 16.91], [-10.39, 0.0, 17.77], [-9.75, 3.47, 17.77], [-7.74, 3.47, 19.08], [0.0, 0.0, 19.08], [-9.29, 0.0, 19.08], [-10.84, 3.47, 19.08], [-8.2, 5.64, 19.08], [-11.94, 4.78, 19.08], [-8.2, 1.31, 19.08], [-11.94, 2.16, 19.08], [-9.75, 3.47, 20.39], [-10.39, 0.0, 20.39], [-7.29, 3.47, 21.24], [-6.65, 6.95, 21.24], [-10.82, 0.0, 22.52], [-9.33, 3.48, 22.58], [-0.03, 3.5, 22.56], [-7.75, 0.01, 22.53], [-11.34, 2.18, 22.66], [-8.86, 1.3, 22.55], [-11.3, 4.78, 22.53], [-8.82, 5.64, 22.57], [-6.64, 0.01, 23.82], [-7.35, 3.37, 23.83], [-10.35, 0.02, 24.8], [-9.73, 3.82, 24.88], [-7.69, 3.49, 25.95], [-12.32, 0.26, 25.86], [-9.25, 0.11, 26.11], [-10.82, 3.64, 26.21], [-8.24, 5.68, 26.27], [-12.03, 5.06, 26.43], [-8.08, 1.28, 25.74], [-11.93, 2.38, 25.83], [-9.44, 2.8, 27.27], [-10.56, 0.21, 27.41], [-9.2, 0.58, 40.64], [-0.22, 3.89, 40.26], [-1.67, 0.85, 39.91], [-7.94, 2.76, 40.03], [-6.96, 6.32, 40.34], [-2.69, 3.28, 40.05], [-4.34, 6.54, 39.55], [-9.89, 5.33, 39.46], [-11.1, 1.61, 39.11], [-5.21, 4.05, 39.29], [-5.96, 1.4, 39.14], [-0.02, 6.06, 39.04], [-1.15, 2.75, 38.3], [-7.53, 4.9, 38.42], [-8.32, 0.53, 38.18], [-2.55, 5.19, 38.09], [-3.61, 1.77, 38.11], [-9.35, 3.24, 37.98], [-10.64, 6.58, 37.37], [-6.83, 2.78, 37.14], [-5.63, 6.26, 37.11], [-11.82, 4.15, 37.04], [-0.64, 0.64, 37.06], [-4.46, 3.8, 36.82], [-3.1, 0.31, 36.15], [-9.86, 1.69, 36.1], [-8.73, 5.25, 36.05], [-2.15, 2.94, 35.93], [-1.37, 5.52, 35.76], [-7.37, 0.77, 35.74], [-6.2, 4.22, 35.16], [-12.22, 2.05, 35.11], [-11.45, 6.4, 34.93], [-4.85, 1.77, 34.83], [-3.73, 5.17, 34.79], [-10.5, 3.77, 34.76], [-9.12, 0.33, 34.1], [-0.56, 4.16, 33.83], [-1.74, 0.66, 33.81], [-7.95, 2.79, 33.81], [-6.73, 6.23, 33.79], [-2.94, 3.13, 33.51], [-4.28, 6.69, 32.92], [-9.91, 5.21, 32.82], [-11.02, 1.68, 32.76], [-5.24, 4.0, 32.72], [-6.06, 1.42, 32.5], [-0.01, 6.22, 32.47], [-1.24, 2.61, 31.88], [-7.54, 4.81, 31.92], [-8.35, 0.51, 31.61], [-2.53, 5.15, 31.67], [-3.69, 1.79, 31.49], [-9.31, 3.07, 31.3], [-10.68, 6.52, 30.78], [-6.82, 2.76, 30.49], [-5.62, 6.3, 30.67], [-11.88, 4.15, 30.84], [-0.57, 0.71, 30.36], [-4.48, 3.9, 30.31], [-3.06, 0.19, 29.73], [-9.92, 1.21, 29.12], [-8.62, 5.35, 29.74], [-2.23, 2.97, 29.32], [-1.38, 5.4, 29.36], [-7.34, 0.63, 29.12], [-6.19, 4.5, 28.73], [-12.21, 2.64, 28.74], [-11.44, 5.58, 28.36], [-4.91, 1.91, 28.43], [-3.71, 5.2, 28.14], [-10.04, 3.64, 28.67]], "relaxed_positions_A": [[-1.19, 3.47, 7.37], [-0.35, 0.0, 7.36], [-4.67, 6.94, 8.7], [-3.07, 3.47, 8.7], [-6.22, 3.47, 8.54], [-1.52, 6.94, 8.54], [-5.07, 2.18, 8.49], [-2.67, 1.29, 8.5], [-5.07, 4.76, 8.49], [-2.66, 5.65, 8.49], [-0.48, 6.94, 9.93], [-1.06, 3.47, 9.93], [-4.2, 6.94, 10.82], [-3.54, 3.47, 10.82], [-1.52, 3.47, 12.1], [-6.21, 0.0, 12.1], [-3.11, 6.94, 12.13], [-4.63, 3.47, 12.13], [-2.02, 5.64, 12.14], [-5.72, 4.78, 12.13], [-2.02, 1.3, 12.13], [-5.72, 2.17, 12.13], [-3.55, 3.47, 13.44], [-4.19, 0.0, 13.44], [-1.1, 3.47, 14.29], [-0.45, 6.95, 14.29], [-4.65, 0.0, 15.6], [-3.1, 3.47, 15.6], [-6.19, 3.47, 15.6], [-1.55, 0.0, 15.6], [-5.1, 2.16, 15.6], [-2.64, 1.31, 15.6], [-5.1, 4.78, 15.6], [-2.64, 5.64, 15.6], [-0.45, 0.0, 16.91], [-1.1, 3.47, 16.91], [-4.19, 0.0, 17.77], [-3.55, 3.47, 17.77], [-1.55, 3.47, 19.08], [-6.19, 0.0, 19.08], [-3.1, 0.0, 19.08], [-4.65, 3.47, 19.08], [-2.0, 5.64, 19.08], [-5.74, 4.78, 19.08], [-2.0, 1.31, 19.08], [-5.74, 2.16, 19.08], [-3.55, 3.47, 20.39], [-4.19, 0.0, 20.39], [-1.1, 3.47, 21.24], [-0.45, 6.95, 21.24], [-4.69, 6.93, 22.51], [-3.15, 3.48, 22.6], [-6.23, 3.44, 22.55], [-1.59, 6.93, 22.49], [-5.1, 2.16, 22.55], [-2.63, 1.32, 22.57], [-5.14, 4.76, 22.59], [-2.72, 5.65, 22.47], [-0.5, 6.81, 23.8], [-1.17, 3.62, 23.82], [-4.26, 0.01, 24.66], [-3.51, 3.44, 24.85], [-1.57, 3.46, 25.95], [-6.24, 6.93, 25.93], [-3.17, 0.09, 25.95], [-4.69, 3.68, 26.11], [-2.3, 5.54, 26.32], [-5.91, 4.77, 25.6], [-1.9, 1.26, 25.95], [-5.73, 2.18, 26.43], [-3.21, 3.15, 27.51], [-4.38, 0.14, 27.28], [-7.38, 3.47, 7.37], [-6.55, 0.0, 7.36], [-10.86, 6.94, 8.7], [-9.26, 3.47, 8.7], [-0.02, 3.47, 8.54], [-7.71, 6.94, 8.54], [-11.27, 2.18, 8.49], [-8.86, 1.29, 8.5], [-11.26, 4.76, 8.49], [-8.86, 5.65, 8.49], [-6.68, 6.94, 9.93], [-7.25, 3.47, 9.93], [-10.39, 6.94, 10.82], [-9.73, 3.47, 10.82], [-7.72, 3.47, 12.1], [-0.02, 0.0, 12.1], [-9.3, 6.94, 12.13], [-10.83, 3.47, 12.13], [-8.22, 5.64, 12.14], [-11.92, 4.78, 12.13], [-8.21, 1.3, 12.13], [-11.91, 2.17, 12.13], [-9.75, 3.47, 13.44], [-10.39, 0.0, 13.44], [-7.29, 3.47, 14.29], [-6.65, 6.95, 14.29], [-10.84, 0.0, 15.6], [-9.29, 3.47, 15.6], [0.0, 3.47, 15.6], [-7.74, 0.0, 15.6], [-11.29, 2.16, 15.6], [-8.84, 1.31, 15.6], [-11.29, 4.78, 15.6], [-8.84, 5.64, 15.6], [-6.65, 0.0, 16.91], [-7.29, 3.47, 16.91], [-10.39, 0.0, 17.77], [-9.75, 3.47, 17.77], [-7.74, 3.47, 19.08], [0.0, 0.0, 19.08], [-9.29, 0.0, 19.08], [-10.84, 3.47, 19.08], [-8.2, 5.64, 19.08], [-11.94, 4.78, 19.08], [-8.2, 1.31, 19.08], [-11.94, 2.16, 19.08], [-9.75, 3.47, 20.39], [-10.39, 0.0, 20.39], [-7.29, 3.47, 21.24], [-6.65, 6.95, 21.24], [-10.84, -0.01, 22.57], [-9.35, 3.46, 22.65], [-0.03, 3.49, 22.56], [-7.77, -0.0, 22.53], [-11.34, 2.16, 22.65], [-8.89, 1.29, 22.53], [-11.28, 4.76, 22.55], [-8.84, 5.62, 22.56], [-6.66, 0.01, 23.81], [-7.38, 3.35, 23.82], [-10.4, 0.03, 24.76], [-9.71, 3.61, 24.97], [-7.73, 3.42, 25.94], [-12.34, 0.22, 25.79], [-9.24, 0.04, 26.11], [-10.87, 3.52, 26.3], [-8.24, 5.62, 26.24], [-11.96, 4.99, 26.38], [-8.07, 1.24, 25.74], [-12.03, 2.36, 25.73], [-9.31, 2.83, 27.43], [-10.69, 0.24, 27.31], [-9.11, 0.66, 40.57], [-0.13, 3.97, 40.19], [-1.59, 0.93, 39.84], [-7.85, 2.84, 39.96], [-6.87, 6.4, 40.27], [-2.61, 3.36, 39.99], [-4.26, 6.62, 39.48], [-9.8, 5.41, 39.39], [-11.01, 1.7, 39.04], [-5.13, 4.13, 39.23], [-5.87, 1.49, 39.07], [0.07, 6.14, 38.97], [-1.06, 2.83, 38.23], [-7.45, 4.98, 38.35], [-8.24, 0.62, 38.11], [-2.46, 5.27, 38.02], [-3.53, 1.86, 38.04], [-9.27, 3.33, 37.91], [-10.55, 6.66, 37.3], [-6.75, 2.86, 37.08], [-5.55, 6.34, 37.04], [-11.74, 4.23, 36.97], [-0.55, 0.73, 36.99], [-4.37, 3.89, 36.75], [-3.02, 0.39, 36.08], [-9.77, 1.77, 36.03], [-8.64, 5.34, 35.99], [-2.07, 3.02, 35.86], [-1.28, 5.6, 35.69], [-7.28, 0.85, 35.67], [-6.11, 4.3, 35.09], [-12.14, 2.13, 35.04], [-11.36, 6.48, 34.86], [-4.77, 1.86, 34.76], [-3.64, 5.25, 34.72], [-10.41, 3.85, 34.69], [-9.03, 0.41, 34.03], [-0.48, 4.24, 33.76], [-1.66, 0.74, 33.74], [-7.87, 2.87, 33.74], [-6.65, 6.31, 33.72], [-2.85, 3.21, 33.44], [-4.2, 6.78, 32.87], [-9.84, 5.31, 32.73], [-10.93, 1.76, 32.7], [-5.17, 4.08, 32.64], [-5.97, 1.49, 32.44], [0.09, 6.31, 32.41], [-1.15, 2.7, 31.81], [-7.47, 4.89, 31.85], [-8.26, 0.6, 31.52], [-2.43, 5.24, 31.63], [-3.6, 1.86, 31.42], [-9.21, 3.17, 31.2], [-10.62, 6.65, 30.7], [-6.7, 2.86, 30.43], [-5.54, 6.36, 30.59], [-11.8, 4.26, 30.8], [-0.54, 0.74, 30.3], [-4.37, 3.98, 30.23], [-3.04, 0.2, 29.72], [-9.82, 1.21, 28.88], [-8.54, 5.53, 29.65], [-2.13, 3.04, 29.25], [-1.34, 5.47, 29.29], [-7.19, 0.74, 29.07], [-6.04, 4.54, 28.64], [-12.08, 2.68, 28.71], [-11.39, 5.62, 28.27], [-4.85, 2.02, 28.29], [-3.56, 5.21, 27.98], [-9.92, 3.76, 28.74]], "largest_force_eV_per_A": 0.058}, "notes_on_the_results": {"warnings": ["The Fermi level has reached r²SCAN's own conduction band, whose carriers hold it back, so the barriers are less sure. The edges are read just behind the relaxed atoms."]}, "run_times": ["structure search with the learned potential PET-MAD and D3 (216 atoms): 584 s on 16 vCPUs (AMD EPYC).", "r²SCAN+rVV10 potentials and edges of a bulk crystal in our DFT code (12 atoms): 6 s on 16 vCPUs (AMD EPYC).", "HSE06 band edges of a bulk crystal in our DFT code (12 atoms): 53 s on 16 vCPUs (AMD EPYC).", "r²SCAN+rVV10 relaxation of a slab in our DFT code, 7 runs (144 to 216 atoms): 857 to 9,031 s each on 16 vCPUs (AMD EPYC, Intel Xeon).", "r²SCAN+rVV10 single point of a slab in our DFT code, 3 runs (216 atoms): 6,569 to 6,749 s each on 60 vCPUs (Intel Xeon).", "r²SCAN+rVV10 single point of a slab in our DFT code (144 atoms): 1,236 s on 16 vCPUs (AMD EPYC).", "r²SCAN+rVV10 relaxation of a slab in our DFT code, 3 runs (72 atoms): 85 to 97 s each on 16 vCPUs (AMD EPYC, Intel Xeon).", "r²SCAN+rVV10 single point of a slab in our DFT code, 3 runs (72 atoms): 106 to 198 s each on 16 vCPUs (AMD EPYC)."]}